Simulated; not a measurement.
{"series": "Thermal ALD on θ-CuAl₂(101) from Cu(P(CH3)3)(acac)", "what_changes": "the co-reactant", "about": "These values are gathered from the members' own records, and the series may have further members that aren't given here. A pair of members is compared in the methods that have both. The methods disagree on it if two put it in opposite orders, each by more than any stated margin, and it's otherwise too close to tell if one is within that margin. Signs are counted likewise. A percentage is null where the mean size is within the margin. Agreement between methods doesn't show that they're right.", "quantities": [{"quantity": "the width of the film's window of self-limited growth up to 400 °C, in K (25 for each temperature in it)", "methods_and_checks": ["Our own mean-field simulations of thermal ALD on one face of the film, every 25 °C from 50 to 650 °C, with rate constants from plane-wave DFT: rev-vdW-DF2's structures and vibrations, and each functional's single points. Doses are 10 Pa of the precursor for 2 s and 100 Pa of each co-reactant for 10 s. optB88-vdW is close kin to rev-vdW-DF2, and RPBE has no dispersion, which can give a molecule a false barrier to landing. The model has only the film's own surface and buries free carbon only where a quantity says so, so it can miss the decomposition that ends a real window. It assumes that by-products never return, so that an uphill cycle can run, that a dose of Si or B limits itself, and that just one layer of a compound film can react in a cycle, and mixes freely. It also assumes that H and a co-reactant's own species don't crowd the precursor's, though in DFT's layers they do. Many windows rest on that, so a note gives rev-vdW-DF2's value with shared crowding where it differs. Each cycle has its own list of steps, whose choice can change a carbon-bearing precursor's growth hundreds of times, and decide whether there is any. A full layer can jam, since a step's products need their whole size in it, which can give a false lack of growth. Growth can be very sensitive to those sizes: making one residue 7% smaller cut one cycle's a hundredfold, and giving fragments that differ only in H their own sizes, in place of one, moved some onsets by over 200 K, in several functionals alike. Growth counts as the film's where it's near its composition, the precursor doesn't go on depositing with its residues, and no one foreign solid stays favoured, with over one atom a nm² of its foreign elements on the face, through all the doses (in unlimited growth, the precursor's) of the last cycle, or of most of the last ones where they swing. One usually is after some dose, so a real film may be impure. Growth doesn't count as self-limited where a longer dose of the precursor, or of a co-reactant with Al or Zn, was found to raise the deposit steeply, to several layers. All four functionals put every checked deposition from a halide, a carbonyl or RuO4 too far uphill, by about half of its enthalpy's mean size, so a lack of growth, or etching, may be false even where they agree. This model missed our pass mark against published processes (70% of each outcome right, and temperatures within 50 K, better than guessing their median and 75% in order). So did an earlier version, whose cases guided its changes. It ran at its own doses, on flat faces, and is fitted to no case, but wasn't built blind to any. Growth counted, self-limited or not, at any temperature that the paper tried, unless one foreign solid stayed favoured. The figures are rev-vdW-DF2's. Its new cases are too few for a pass. Of 6 processes that grew the metal, it grew it in 3, but all of those are just old cases with one more dose. In 6 that grew an oxide or a nitride, it grew no metal, but nothing else either. For 7 precursors, its temperatures of decomposition were a mean 219 K from the published ones (42% of the absolute temperature; +162 K with its sign), or 120 K (23%; +40 K) if their carbon can become graphite, against 85 K for guessing their median. Many of the published ones are only upper bounds, and one is disputed. On the old cases, which are no test of the changes, it grew the metal in 19 of the 24 that did (RPBE in 4, and rev-vdW-DF2 in 2 if every adsorbate crowds every other), and wrongly in 3 of the 11 that didn't. It was off by 78 K (16%; +58 K) in 18 lowest reported temperatures of growth, against 47 K for guessing, and by 267 K (50%; +255 K) in 8 of decomposition, or 126 K (24%; +37 K) with graphite, against 86 K. Temperatures outside 50 to 650 °C count as those ends, and without graphite 9 of the 15 precursors didn't decompose below 650 °C. Most of the processes that grew the metal burn the ligands of Ru, Rh or Ir, and none confirms the model's growth from a chloride, or of a silicide or an aluminide. The model also missed our pass mark on published processes for Co, Cu, Ni, Pt, W and four nitrides, with no silicide or aluminide among them. They were listed beforehand, but the model was then changed after runs on closely related cycles, and a few weren't calculated. In rev-vdW-DF2 it grew the metal in 13 of 15 that did (7 if every adsorbate crowds every other, and 4 in RPBE), though two of those were only a Cu precursor's own decomposition. The count stayed at 13 until more of nitrogen's steps were added, which made it 14, but that came after these results had been seen, so the gain is no test. It grew the metal in just 2 of 12 more that had been set aside as poorer tests. It grew a conducting nitride in 2 of 10 that did, and only from 450 °C. Of 28 that gave an oxide, another nitride or nothing, it wrongly grew the conductor in 11 (4 with that crowding), and nothing in 14. With O₂ or O₃ as the only co-reactant, all 12 processes of Co, Cu, Ni and W really gave oxides, but it gave the metal in 7. It was off by a mean 122 K (23% of the absolute temperature; +89 K with its sign) in 11 lowest reported temperatures of growth, most of all on the nitrides, against 79 K for guessing their median. In 11 temperatures of decomposition, many only bounds and none on Cu or Ni, it was off by 264 K (51%; +264 K), or 135 K (26%; +84 K) with graphite, against 66 K. Those figures count as 650 °C the 2 that didn't grow below that, and the 7 that didn't decompose (1 with graphite)."], "members": [{"member": "Al(C2H5)3", "note": "Any metal from the precursor by itself grows at this compound face's rates, though it would soon cover the face, so such growth may be false. As the precursor lands, a ligand already lets go of much of its hold on the metal, so its binding includes that, and its first barriers aren't those of the whole molecule. Whether a search finds such a form is partly chance, and can make similar precursors' binding differ by over 2 eV. The precursor's carbon has no sink in the model's main runs, so any that stays shuts the face, and limits the growth by assumption. A lack of deposition by the precursor alone, or a window's upper end, is therefore no sign that it's stable. In the other limit, if its carbon can also become graphite with no barrier, which may be too easy, the precursor alone still stops up to 650 °C in rev-vdW-DF2. Other residues, or fragments that don't reach bare C, can still shut the face, so that is no sign of stability either. At 375 °C in optB88-vdW the cycles don't settle, but swing, and their mean is given. Such swings need the model's uniform layer, and may not be real. Near or below the simulated amounts of Cu* and O*, DFT's layers rebuild the face or react, so their saturation is unsure, and a real face may go on reacting.", "rev-vdW-DF2": 0.0, "r²SCAN+rVV10": 0.0, "optB88-vdW": 0.0, "RPBE": 0.0}, {"member": "Al(CH3)2Cl and then H2", "note": "Any metal from the precursor by itself grows at this compound face's rates, though it would soon cover the face, so such growth may be false. As the precursor lands, a ligand already lets go of much of its hold on the metal, so its binding includes that, and its first barriers aren't those of the whole molecule. Whether a search finds such a form is partly chance, and can make similar precursors' binding differ by over 2 eV. The precursor's carbon has no sink in the model's main runs, so any that stays shuts the face, and limits the growth by assumption. A lack of deposition by the precursor alone, or a window's upper end, is therefore no sign that it's stable. In the other limit, if its carbon can also become graphite with no barrier, which may be too easy, the precursor alone still stops up to 650 °C in rev-vdW-DF2. Other residues, or fragments that don't reach bare C, can still shut the face, so that is no sign of stability either. At 225 °C in r²SCAN+rVV10 the cycles don't settle, but swing, and their mean is given. Such swings need the model's uniform layer, and may not be real. Near or below the simulated amounts of Cu* and O*, DFT's layers rebuild the face or react, so their saturation is unsure, and a real face may go on reacting.", "rev-vdW-DF2": 0.0, "r²SCAN+rVV10": 0.0, "optB88-vdW": 0.0, "RPBE": 0.0}, {"member": "Al(CH3)3", "note": "Any metal from the precursor by itself grows at this compound face's rates, though it would soon cover the face, so such growth may be false. As the precursor lands, a ligand already lets go of much of its hold on the metal, so its binding includes that, and its first barriers aren't those of the whole molecule. Whether a search finds such a form is partly chance, and can make similar precursors' binding differ by over 2 eV. The precursor's carbon has no sink in the model's main runs, so any that stays shuts the face, and limits the growth by assumption. A lack of deposition by the precursor alone, or a window's upper end, is therefore no sign that it's stable. In the other limit, if its carbon can also become graphite with no barrier, which may be too easy, the precursor alone still stops up to 650 °C in rev-vdW-DF2. Other residues, or fragments that don't reach bare C, can still shut the face, so that is no sign of stability either. At 300 °C in r²SCAN+rVV10 the cycles don't settle, but swing, and their mean is given. Such swings need the model's uniform layer, and may not be real. Near or below the simulated amounts of Cu* and O*, DFT's layers rebuild the face or react, so their saturation is unsure, and a real face may go on reacting.", "rev-vdW-DF2": 0.0, "r²SCAN+rVV10": 0.0, "optB88-vdW": 0.0, "RPBE": 0.0}, {"member": "Al(CH3)3 and then H2", "note": "Any metal from the precursor by itself grows at this compound face's rates, though it would soon cover the face, so such growth may be false. As the precursor lands, a ligand already lets go of much of its hold on the metal, so its binding includes that, and its first barriers aren't those of the whole molecule. Whether a search finds such a form is partly chance, and can make similar precursors' binding differ by over 2 eV. The precursor's carbon has no sink in the model's main runs, so any that stays shuts the face, and limits the growth by assumption. A lack of deposition by the precursor alone, or a window's upper end, is therefore no sign that it's stable. In the other limit, if its carbon can also become graphite with no barrier, which may be too easy, the precursor alone still stops up to 650 °C in rev-vdW-DF2. Other residues, or fragments that don't reach bare C, can still shut the face, so that is no sign of stability either. At 200 °C in r²SCAN+rVV10, where no growth is given, Cu starts to deposit within 200 more cycles, though perhaps not as the pure film. A functional was run so long at one temperature at most, so growth may start late at others too. At 225 to 250 °C in r²SCAN+rVV10 the cycles don't settle, but swing, and their mean is given. Such swings need the model's uniform layer, and may not be real. In rev-vdW-DF2 at 175 °C a dose converts or removes nearly all of the main solid in the one layer within reach, so with a deeper reach it might go on. Near or below the simulated amounts of Cu* and O*, DFT's layers rebuild the face or react, so their saturation is unsure, and a real face may go on reacting.", "rev-vdW-DF2": 0.0, "r²SCAN+rVV10": 0.0, "optB88-vdW": 0.0, "RPBE": 0.0}, {"member": "Al(CH3CH(CH2)CH3)3", "note": "Any metal from the precursor by itself grows at this compound face's rates, though it would soon cover the face, so such growth may be false. As the precursor lands, a ligand already lets go of much of its hold on the metal, so its binding includes that, and its first barriers aren't those of the whole molecule. Whether a search finds such a form is partly chance, and can make similar precursors' binding differ by over 2 eV. The precursor's carbon has no sink in the model's main runs, so any that stays shuts the face, and limits the growth by assumption. A lack of deposition by the precursor alone, or a window's upper end, is therefore no sign that it's stable. In the other limit, if its carbon can also become graphite with no barrier, which may be too easy, the precursor alone still stops up to 650 °C in rev-vdW-DF2. Other residues, or fragments that don't reach bare C, can still shut the face, so that is no sign of stability either. At 300 °C in rev-vdW-DF2; 350 °C in optB88-vdW, where no growth is given, Cu starts to deposit within 200 more cycles, though perhaps not as the pure film. A functional was run so long at one temperature at most, so growth may start late at others too. At 325 °C in rev-vdW-DF2; 400 °C in r²SCAN+rVV10 the cycles don't settle, but swing, and their mean is given. Such swings need the model's uniform layer, and may not be real. Near or below the simulated amounts of O*, DFT's layers rebuild the face or react, so their saturation is unsure, and a real face may go on reacting.", "rev-vdW-DF2": 0.0, "r²SCAN+rVV10": 0.0, "optB88-vdW": 0.0, "RPBE": 0.0}, {"member": "Al(N(CH3)2)3 and then H2", "note": "Any metal from the precursor by itself grows at this compound face's rates, though it would soon cover the face, so such growth may be false. As the precursor lands, a ligand already lets go of much of its hold on the metal, so its binding includes that, and its first barriers aren't those of the whole molecule. Whether a search finds such a form is partly chance, and can make similar precursors' binding differ by over 2 eV. The precursor's carbon has no sink in the model's main runs, so any that stays shuts the face, and limits the growth by assumption. A lack of deposition by the precursor alone, or a window's upper end, is therefore no sign that it's stable. In the other limit, if its carbon can also become graphite with no barrier, which may be too easy, the precursor alone still stops up to 650 °C in rev-vdW-DF2. Other residues, or fragments that don't reach bare C, can still shut the face, so that is no sign of stability either. Near or below the simulated amounts of Cu* and O*, DFT's layers rebuild the face or react, so their saturation is unsure, and a real face may go on reacting.", "rev-vdW-DF2": 0.0, "r²SCAN+rVV10": 0.0, "optB88-vdW": 0.0, "RPBE": 0.0}, {"member": "AlCl3 and then H2", "note": "Any metal from the precursor by itself grows at this compound face's rates, though it would soon cover the face, so such growth may be false. As the precursor lands, a ligand already lets go of much of its hold on the metal, so its binding includes that, and its first barriers aren't those of the whole molecule. Whether a search finds such a form is partly chance, and can make similar precursors' binding differ by over 2 eV. The precursor's carbon has no sink in the model's main runs, so any that stays shuts the face, and limits the growth by assumption. A lack of deposition by the precursor alone, or a window's upper end, is therefore no sign that it's stable. In the other limit, if its carbon can also become graphite with no barrier, which may be too easy, the precursor alone still stops up to 650 °C in rev-vdW-DF2. Other residues, or fragments that don't reach bare C, can still shut the face, so that is no sign of stability either. Near or below the simulated amounts of Cu* and O*, DFT's layers rebuild the face or react, so their saturation is unsure, and a real face may go on reacting.", "rev-vdW-DF2": 0.0, "r²SCAN+rVV10": 0.0, "optB88-vdW": 0.0, "RPBE": 0.0}, {"member": "AlH(CH3)2", "note": "Any metal from the precursor by itself grows at this compound face's rates, though it would soon cover the face, so such growth may be false. As the precursor lands, a ligand already lets go of much of its hold on the metal, so its binding includes that, and its first barriers aren't those of the whole molecule. Whether a search finds such a form is partly chance, and can make similar precursors' binding differ by over 2 eV. The precursor's carbon has no sink in the model's main runs, so any that stays shuts the face, and limits the growth by assumption. A lack of deposition by the precursor alone, or a window's upper end, is therefore no sign that it's stable. In the other limit, if its carbon can also become graphite with no barrier, which may be too easy, the precursor alone still stops up to 650 °C in rev-vdW-DF2. Other residues, or fragments that don't reach bare C, can still shut the face, so that is no sign of stability either. At 50 to 75 °C in optB88-vdW the cycles don't settle, but swing, and their mean is given. Such swings need the model's uniform layer, and may not be real. Near or below the simulated amounts of O*, DFT's layers rebuild the face or react, so their saturation is unsure, and a real face may go on reacting.", "rev-vdW-DF2": 0.0, "r²SCAN+rVV10": 0.0, "optB88-vdW": 0.0, "RPBE": 0.0}, {"member": "AlH3(N(CH3)3)", "note": "Any metal from the precursor by itself grows at this compound face's rates, though it would soon cover the face, so such growth may be false. As the precursor lands, a ligand already lets go of much of its hold on the metal, so its binding includes that, and its first barriers aren't those of the whole molecule. Whether a search finds such a form is partly chance, and can make similar precursors' binding differ by over 2 eV. The precursor's carbon has no sink in the model's main runs, so any that stays shuts the face, and limits the growth by assumption. A lack of deposition by the precursor alone, or a window's upper end, is therefore no sign that it's stable. In the other limit, if its carbon can also become graphite with no barrier, which may be too easy, the precursor alone still stops up to 650 °C in rev-vdW-DF2. Other residues, or fragments that don't reach bare C, can still shut the face, so that is no sign of stability either. Near or below the simulated amounts of O*, DFT's layers rebuild the face or react, so their saturation is unsure, and a real face may go on reacting.", "rev-vdW-DF2": 0.0, "r²SCAN+rVV10": 0.0, "optB88-vdW": 0.0, "RPBE": 0.0}, {"member": "AlI3 and then H2", "note": "Any metal from the precursor by itself grows at this compound face's rates, though it would soon cover the face, so such growth may be false. As the precursor lands, a ligand already lets go of much of its hold on the metal, so its binding includes that, and its first barriers aren't those of the whole molecule. Whether a search finds such a form is partly chance, and can make similar precursors' binding differ by over 2 eV. The precursor's carbon has no sink in the model's main runs, so any that stays shuts the face, and limits the growth by assumption. A lack of deposition by the precursor alone, or a window's upper end, is therefore no sign that it's stable. In the other limit, if its carbon can also become graphite with no barrier, which may be too easy, the precursor alone still stops up to 650 °C in rev-vdW-DF2. Other residues, or fragments that don't reach bare C, can still shut the face, so that is no sign of stability either. Up to 400 °C the film is etched as CuI in only some functionals (350 to 400 °C in RPBE), so that may be their error. At 350 °C that gas's vapour pressure is about 1e-5 Pa in rev-vdW-DF2, 1e-9 Pa in r²SCAN+rVV10, 1e-6 Pa in optB88-vdW and 1e2 Pa in RPBE. Near or below the simulated amounts of Cu*, I* and O*, DFT's layers rebuild the face or react, so their saturation is unsure, and a real face may go on reacting.", "rev-vdW-DF2": 0.0, "r²SCAN+rVV10": 0.0, "optB88-vdW": 0.0, "RPBE": 0.0}], "agreement": {"margin": 25.0, "all methods but RPBE": {"on_each_member's_sign": {"agree": 0, "disagree": 0, "too_close_to_tell": 10}, "on_each_pair's_order": {"agree": 0, "disagree": 0, "too_close_to_tell": 45}}, "all methods": {"on_each_member's_sign": {"agree": 0, "disagree": 0, "too_close_to_tell": 10}, "on_each_pair's_order": {"agree": 0, "disagree": 0, "too_close_to_tell": 45}}, "r²SCAN+rVV10 against rev-vdW-DF2": {"on_each_member's_sign": {"agree": 0, "disagree": 0, "too_close_to_tell": 10}, "on_each_pair's_order": {"agree": 0, "disagree": 0, "too_close_to_tell": 45}, "mean_difference": 0.0, "mean_absolute_difference_as_percent_of_the_mean_size": null, "mean_absolute_difference_in_changes_between_members_as_percent_of_their_mean_size": null}, "optB88-vdW against rev-vdW-DF2": {"on_each_member's_sign": {"agree": 0, "disagree": 0, "too_close_to_tell": 10}, "on_each_pair's_order": {"agree": 0, "disagree": 0, "too_close_to_tell": 45}, "mean_difference": 0.0, "mean_absolute_difference_as_percent_of_the_mean_size": null, "mean_absolute_difference_in_changes_between_members_as_percent_of_their_mean_size": null}, "RPBE against rev-vdW-DF2": {"on_each_member's_sign": {"agree": 0, "disagree": 0, "too_close_to_tell": 10}, "on_each_pair's_order": {"agree": 0, "disagree": 0, "too_close_to_tell": 45}, "mean_difference": 0.0, "mean_absolute_difference_as_percent_of_the_mean_size": null, "mean_absolute_difference_in_changes_between_members_as_percent_of_their_mean_size": null}}}]}